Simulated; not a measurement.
{"formula": "Ag5InF8", "space_group": "I-4", "property": "orbital make-up of the electronic states", "method": {"name": "r²SCAN, with Löwdin's projections of the states", "program": "our DFT code", "known_error": "In our tests on 61 crystals, our DFT code and VASP agreed within 0.05 eV on a centre and 1 point on a share nine times in ten, but another choice of orbitals often changes a share by 10 to 60% of itself, and typically moves a centre by 0.1 eV, or by 0.3 for an early metal's d and 0.7 for a metal's p."}, "notes": ["Our DFT code projects the states on free atoms' orbitals, made orthogonal by Löwdin's method, and our own script averages over energy, so counts and shares are approximate.", "A shell's centre is the mean energy of the middle 80% of its filled states, over all its element's atoms, and its marks are the means around their 10% and 90% points. Its count includes its share of the bonds, so a formally empty shell has one too.", "What a shell has below the lowest energy that is counted, as in the 2s bands of N, O and F, is left out, so its count can be short.", "Energies are from the valence-band top, and states are counted down to −12 eV, or −17 for In 5s. A shell may have gaps between its marks, so its centre is a mean and needn't be a level. Weight in a distant band can pull a mark far out, and the centre too.", "The shares of the highest filled and the lowest empty state are means over any states that are degenerate with them. Those within 0.3 eV can differ, since a flatter band nearby can outweigh that state.", "These states are calculated without spin–orbit coupling, which would split In 5p.", "The remaining notes are on the crystal's structure and ground state.", "r²SCAN puts Cu's and Ag's filled d levels too high, so such a compound's gap is typically 1 to 2 eV too narrow, and can close."], "caution": "Some of these results are doubtful; see the notes after them.", "values": {"filled_shells": {"Ag 4d": {"electrons_per_atom": 9.9, "centre_eV": -1.35, "lower_mark_eV": -3.3, "upper_mark_eV": -0.6}, "In 5s": {"electrons_per_atom": 0.5, "centre_eV": -6.55, "lower_mark_eV": -6.7, "upper_mark_eV": -4.2}, "In 5p": {"electrons_per_atom": 0.5, "centre_eV": -4.99, "lower_mark_eV": -5.5, "upper_mark_eV": -2.1}, "F 2p": {"electrons_per_atom": 5.6, "centre_eV": -3.92, "lower_mark_eV": -5.3, "upper_mark_eV": -1.5}}, "shares_within_0.3_eV_of_the_valence_band_top_percent": {"Ag 4d": 71, "F 2p": 27, "the rest": 1}, "shares_within_0.3_eV_of_the_conduction_band_bottom_percent": {"In 5s": 7, "Ag 4d": 7, "F 2p": 5, "the rest": 80}, "shares_of_the_highest_filled_state_percent": {"Ag 4d": 68, "F 2p": 31, "the rest": 1}, "shares_of_the_lowest_empty_state_percent": {"Ag 4d": 9, "In 5s": 8, "F 2p": 2, "the rest": 81}}, "structure": {"cell": {"a": 7.119, "c": 7.281}, "sites": [["Ag", "2a", 0, 0, 0], ["Ag", "8g", 0.0956, 0.2536, 0.6638], ["In", "2c", 0, 0.5, 0.25], ["F", "8g", 0.0533, 0.3268, 0.995], ["F", "8g", 0.0703, 0.2185, 0.3309]], "relaxed_in": "r²SCAN", "starting_structure": "a guess, made by putting other elements into another crystal's structure, and relaxing or resizing it with learned potentials"}, "ground_state": {"method": "r²SCAN", "program": "our DFT code", "energy_above_hull_meV_per_atom": 14, "magnetic_order": "none"}, "notes_on_the_results": {"notes": ["The rest of the states lies in shells that aren't named, such as most elements' outer s, or in no orbital, as between the atoms. At the conduction-band bottom it is so large that the named shells are a poor description. Most metals' empty p shells aren't projected on, so their neighbours' counts and shares take in part of that weight.", "The remaining notes are on the crystal's structure and ground state.", "Learned potentials relaxed some other structures of this formula and put them higher, and DFT didn't calculate them, so one may still be lower."]}, "run_times": {"this_property": ["Our DFT code, r²SCAN single point with density of states (14 atoms, 6×6×6 k-mesh, 11×11×11 k-mesh for the density of states): 44 s on 16 vCPUs (AMD EPYC)."]}}